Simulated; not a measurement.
{"material": "P6₂22 NbGe₂(10-10) on Pnma LaYO₃(100)", "family": "metals on semiconductors and insulators", "design": {"substrate": "LaYO3", "film": "NbGe2", "fit": 1}, "method": "One abrupt interface between two stoichiometric slabs in vacuum, at 0 K, with the film strained to the substrate. Each crystal was relaxed beforehand in r²SCAN+rVV10 in VASP. The learned potential PET-MAD ranked its faces and endings, and with D3 chose the arrangement, and but for a ferromagnet set the film's thinning and inner displacements and each slab's far face, which DFT holds as they are. r²SCAN+rVV10 in our DFT code (PAW, 480 eV, dipole correction) relaxed up to 6 Å on each side of the interface, and the same atoms of each slab alone, for up to three pairs of endings. The values are those of the pair with the highest work of separation less what its two cuts cost in the potential. Band edges are those of the unstrained bulk crystals in HSE06, plus any spin–orbit shift from r²SCAN in VASP, lined up by the atoms' potentials in each slab's middle, and followed to the interface along any field there.", "check_against_measurements": {"summary": "The barriers were compared with published measurements on 249 pairs, whatever face was measured and with a pair's two barriers related by its measured gap, and were 0.45 eV off for electrons and 0.53 for holes (root mean square), with the largest misses on wide gaps. Their differences between two substrates under one metal beat predicting none, though for electrons only narrowly without the gaps of over 5 eV, but those between two metals on one substrate didn't: they were 0.44 eV off against 0.38, though 70% of those measured at 0.2 eV or more had the right sign. The works were compared with those of 62 pairs, mostly from liquid drops on ceramics or glass and then raised by 28% (the median by which the solid metals' calculated surface energies exceed their liquids' measured surface tensions), and were 0.76 J/m² too high on average, most of all on nitrides, SiC and diamond, and their differences were worse than predicting none (1.04 against 0.54 J/m²). The dipole is unchecked. Where two metals' barriers were calculated to differ by 0.65 eV or more, the measured difference was typically a third of that, so a ranking of metals is the calculation's, and may not hold in real contacts. The 25 electron barriers that were calculated at 0.6 eV or less, with 1.5 eV or more for holes, were 0.5 eV too low on average. About a fifth of the library was added after this comparison: most of its magnets, ordered alloys and semimetals, every crystal of over 24 atoms, and those with Pr, Nd or a noble gas. Eleven electron barriers with those metals, seven of them Cr's, were then 0.77 eV off, or 0.43 without Cr on BN, which was 2.2 eV too low. Three more were stopped unfinished.", "properties": {"electron barrier": {"bar": "missed, with an error in a change of substrate of 0.63 eV, against a bar of 0.40 and 1.31 for predicting no change", "least_change_taken_as_resolved": "0.65 eV"}, "hole barrier": {"bar": "missed, with an error in a change of substrate of 0.80 eV, against a bar of 0.40 and 1.71 for predicting no change", "least_change_taken_as_resolved": "0.8 eV"}}, "failed": {"a barrier's change between two metals on one substrate": "an error of 0.44 eV, against a bar of 0.40 and 0.38 for predicting no change", "work of separation": "an error in a change of 1.04 J/m², against a bar of 0.45 and 0.54 for predicting no change"}}, "known_limit": "Against measurements of liquid metals on crystals with a gap, this method's works of separation did worse than predicting no change. They are those of ideal, clean faces, and can be many times the measured ones, above all on diamond, SiC and nitrides. Where a line on other endings gives only their values, their warnings weren't printed. Such an ending may have a field, charge in its bands, next to no gap or rearranged atoms, as about half of those in a test of junctions did.", "warnings": ["Nothing tests whether the two crystals would react, or whether this interface could be grown. Other faces, endings or oxygen contents can give very different values."], "substrate": {"formula": "LaYO3", "space_group": "Pnma", "lattice_lengths_A": [6.075, 8.487, 5.868], "face": "(100)", "cells_in_the_ending": 1, "outer_planes_before_relaxing": "O₂, LaO at 0.8 Å, Y₂ at 1.2 Å, LaO at 1.5 Å", "hse06_gap_eV": 6.36, "spin_orbit_coupling_included": true, "bare_ionisation_energy_eV": 6.52, "bare_electron_affinity_eV": 0.17}, "film": {"formula": "NbGe2", "space_group": "P6_222", "lattice_lengths_A": [4.957, 4.957, 6.768], "face": "(10-10)", "cells_in_the_ending": 1, "outer_planes_before_relaxing": "Nb, Ge₂ at 0.7 Å, Ge at 1.4 Å, Nb₂ at 2.1 Å", "bare_work_function_eV": 3.81}, "fit": "3 cells of NbGe₂(10-10) on 2 of LaYO₃(100), with [1-21-3] along [010], in 99.6 Å² and 201 atoms; the film is strained by +1.9% and −2.9% in the plane and +0.2% along its normal", "values": {"electron_barrier_eV": 2.52, "hole_barrier_eV": 3.84, "work_of_separation_J_per_m2": 1.64, "shortest_distance_across_A": 1.95, "interface_dipole_eV": 1.13}, "standard_errors": {}, "definitions": {"electron_barrier_eV": "The substrate's conduction edge less the Fermi level.", "hole_barrier_eV": "The Fermi level less the substrate's valence edge.", "work_of_separation_J_per_m2": "The energy to part the interface into two relaxed slabs, with the film still strained.", "shortest_distance_across_A": "The shortest distance between an atom of the substrate and one of the film.", "interface_dipole_eV": "How far joining raises the film's levels against the substrate's, from where a common vacuum level puts them."}, "search": ["the learned potential PET-MAD, with D3's dispersion, relaxed 32 placings of 2 pairs of endings, and has a work of separation of 1.88 J/m² for this one", "LaYO₃ ends, before relaxing and in one cell of its face, in O₂, LaO at 0.8 Å, Y₂ at 1.2 Å, LaO at 1.5 Å", "NbGe₂ ends, before relaxing and in one cell of its face, in Nb, Ge₂ at 0.7 Å, Ge at 1.4 Å, Nb₂ at 2.1 Å"], "other_endings": ["in the same DFT with NbGe₂ ending in Ge₂, Ge at 0.7 Å, Nb₂ at 1.4 Å, Ge at 2.2 Å, which ranks 0.61 J/m² behind: electron barrier 3.05 eV, hole barrier 3.30 eV, dipole +1.37 eV and work of separation 1.07 J/m²"], "bonding": "shortest distance across 1.95 Å (Nb–O, the film's atom first); contacts within 1.17 times their covalent radii and 0.7 Å of both atoms' shortest: Nb–O 3.0 per nm² at 1.95–2.05 Å, Ge–O 1.0 per nm² at 1.96 Å, Ge–La 4.0 per nm² at 3.04–3.78 Å, Ge–Y 4.0 per nm² at 3.11–3.56 Å", "structure": {"cell_A": [[0.0, 8.487, 0.0], [-11.735, 0.0, 0.0], [0.0, 0.0, 44.8]], "symbols": "O O O La Y Y La O O O O O O La Y Y La O O O O O O La Y Y La O O O O O O La Y Y La O O O O O O La Y Y La O O O O O O La Y Y La O O O O O O La Y Y La O O O O O O La Y Y La O O O O O O La Y Y La O O O O O O La Y Y La O O O O O O La Y Y La O O O O O O La Y Y La O O O Ge Ge Ge Nb Nb Ge Ge Ge Nb Ge Ge Ge Nb Nb Ge Ge Ge Nb Ge Ge Ge Nb Nb Ge Ge Ge Nb Ge Ge Ge Nb Nb Ge Ge Ge Nb Ge Ge Ge Nb Nb Ge Ge Ge Nb Ge Ge Ge Nb Nb Ge Ge Ge Nb Ge Ge Ge Nb Nb Ge Ge Ge Nb Ge Ge Ge Nb Nb Ge Ge Ge Nb Ge Ge Ge Nb Nb Ge Ge Ge Nb", "substrate_atoms": 120, "positions_from_the_learned_potential_A": [[-0.75, 4.11, 7.18], [-0.75, 0.13, 7.17], [-3.59, 2.12, 7.64], [-5.92, 6.36, 7.82], [-2.77, 0.1, 8.03], [-2.77, 4.14, 8.04], [-11.67, 2.12, 8.13], [-2.29, 6.36, 8.25], [-4.6, 4.88, 9.2], [-4.6, 7.86, 9.19], [-1.86, 3.69, 9.91], [-1.86, 0.55, 9.91], [-5.1, 2.12, 10.58], [-3.07, 6.37, 10.67], [-5.84, 0.01, 10.99], [-5.84, 4.23, 10.99], [-2.85, 2.12, 11.35], [-0.72, 6.37, 11.29], [-4.06, 4.83, 12.19], [-4.06, 7.9, 12.19], [-1.13, 3.66, 12.87], [-1.13, 0.59, 12.87], [-3.7, 2.12, 13.69], [-5.77, 6.37, 13.75], [-2.93, 0.0, 14.05], [-2.93, 4.24, 14.05], [-0.09, 2.12, 14.35], [-2.17, 6.37, 14.42], [-4.74, 4.83, 15.23], [-4.74, 7.9, 15.23], [-1.81, 3.66, 15.91], [-1.81, 0.59, 15.91], [-5.1, 2.12, 16.73], [-3.03, 6.37, 16.79], [-5.87, 0.0, 17.09], [-5.87, 4.24, 17.09], [-2.84, 2.12, 17.39], [-0.76, 6.37, 17.45], [-4.06, 4.83, 18.27], [-4.06, 7.9, 18.27], [-1.13, 3.66, 18.95], [-1.13, 0.59, 18.95], [-3.66, 2.12, 19.75], [-5.78, 6.37, 19.84], [-2.95, 0.03, 20.09], [-2.94, 4.23, 20.13], [-0.17, 2.13, 20.4], [-2.22, 6.38, 20.42], [-4.74, 4.83, 21.3], [-4.74, 7.95, 21.35], [-1.7, 3.46, 21.93], [-1.77, 0.48, 22.09], [-5.01, 2.13, 22.73], [-3.02, 6.58, 22.71], [-5.87, 0.02, 23.26], [-5.78, 4.22, 23.13], [-2.86, 2.04, 23.55], [-0.78, 6.36, 23.15], [-3.67, 4.69, 23.99], [-3.83, 8.26, 24.22], [-6.62, 4.11, 7.18], [-6.62, 0.13, 7.17], [-9.45, 2.12, 7.64], [-0.05, 6.36, 7.82], [-8.63, 0.1, 8.03], [-8.63, 4.14, 8.04], [-5.81, 2.12, 8.13], [-8.16, 6.36, 8.25], [-10.47, 4.88, 9.2], [-10.47, 7.86, 9.19], [-7.73, 3.69, 9.91], [-7.73, 0.55, 9.91], [-10.96, 2.12, 10.58], [-8.94, 6.37, 10.67], [-11.71, 0.01, 10.99], [-11.7, 4.23, 10.99], [-8.71, 2.12, 11.35], [-6.59, 6.37, 11.29], [-9.93, 4.83, 12.19], [-9.93, 7.9, 12.19], [-6.99, 3.66, 12.87], [-6.99, 0.59, 12.87], [-9.56, 2.12, 13.69], [-11.64, 6.37, 13.75], [-8.8, 0.0, 14.05], [-8.8, 4.24, 14.05], [-5.96, 2.12, 14.35], [-8.04, 6.37, 14.42], [-10.61, 4.83, 15.23], [-10.61, 7.9, 15.23], [-7.68, 3.66, 15.91], [-7.68, 0.59, 15.91], [-10.97, 2.12, 16.73], [-8.89, 6.37, 16.79], [0.0, 0.0, 17.09], [0.0, 4.24, 17.09], [-8.71, 2.12, 17.39], [-6.63, 6.37, 17.45], [-9.93, 4.83, 18.27], [-9.93, 7.9, 18.27], [-6.99, 3.66, 18.95], [-6.99, 0.59, 18.95], [-9.57, 2.12, 19.9], [-11.66, 6.39, 19.82], [-8.78, 0.0, 20.13], [-8.81, 4.23, 20.06], [-5.96, 2.11, 20.44], [-8.08, 6.36, 20.46], [-10.74, 4.69, 21.17], [-10.65, 8.09, 21.31], [-7.57, 3.69, 21.96], [-7.54, 0.71, 21.94], [-11.46, 2.09, 23.75], [-8.71, 6.15, 22.79], [-11.66, 8.31, 23.23], [-0.02, 4.38, 23.12], [-8.92, 2.2, 23.26], [-6.48, 6.35, 23.25], [-9.65, 4.33, 23.71], [-9.45, 8.14, 24.04], [-0.53, 8.11, 37.63], [-0.3, 4.84, 37.62], [-0.42, 2.23, 36.99], [-2.67, 1.04, 36.23], [-9.91, 3.42, 36.23], [-2.37, 3.64, 35.67], [-0.11, 4.83, 34.84], [-0.73, 8.12, 34.85], [-0.42, 2.23, 34.09], [-2.73, 1.07, 33.42], [-9.85, 3.38, 33.43], [-2.38, 3.64, 32.77], [-0.76, 8.12, 31.97], [-0.08, 4.83, 31.98], [-0.42, 2.23, 31.23], [-9.88, 3.43, 30.52], [-2.7, 1.03, 30.52], [-2.39, 3.64, 29.87], [-0.77, 8.15, 29.1], [-0.09, 4.79, 29.11], [-0.43, 2.22, 28.54], [-2.72, 1.06, 27.74], [-9.89, 3.41, 27.74], [-2.24, 3.6, 26.88], [-11.71, 4.79, 26.18], [-0.9, 8.24, 26.15], [-0.23, 2.24, 25.72], [-4.45, 2.45, 37.63], [-4.21, 7.67, 37.62], [-4.33, 5.05, 36.99], [-6.58, 3.86, 36.23], [-2.09, 6.25, 36.23], [-6.29, 6.47, 35.67], [-4.02, 7.66, 34.84], [-4.64, 2.46, 34.85], [-4.34, 5.06, 34.09], [-6.64, 3.9, 33.42], [-2.02, 6.21, 33.43], [-6.29, 6.47, 32.77], [-4.67, 2.46, 31.97], [-4.0, 7.66, 31.98], [-4.33, 5.06, 31.23], [-2.06, 6.25, 30.52], [-6.62, 3.85, 30.5], [-6.29, 6.48, 29.86], [-4.68, 2.49, 29.09], [-4.0, 7.63, 29.09], [-4.34, 5.06, 28.54], [-6.62, 3.88, 27.67], [-2.04, 6.25, 27.68], [-6.3, 6.48, 26.68], [-3.89, 7.7, 26.11], [-4.82, 2.5, 26.16], [-4.13, 5.03, 25.82], [-8.36, 5.28, 37.63], [-8.12, 2.01, 37.62], [-8.24, 7.88, 36.99], [-10.49, 6.69, 36.23], [-6.0, 0.59, 36.23], [-10.2, 0.81, 35.67], [-7.94, 2.0, 34.84], [-8.55, 5.29, 34.85], [-8.25, 7.89, 34.09], [-10.55, 6.73, 33.42], [-5.93, 0.55, 33.43], [-10.2, 0.81, 32.77], [-8.59, 5.29, 31.97], [-7.91, 2.0, 31.98], [-8.25, 7.89, 31.23], [-5.98, 0.6, 30.51], [-10.51, 6.68, 30.52], [-10.2, 0.82, 29.87], [-8.56, 5.32, 29.07], [-7.91, 1.96, 29.04], [-8.22, 7.89, 28.49], [-10.55, 6.7, 27.74], [-5.94, 0.58, 27.71], [-10.24, 0.8, 27.03], [-7.34, 1.88, 25.82], [-8.7, 5.34, 26.18], [-8.48, 7.93, 25.72]], "relaxed_positions_A": [[-0.75, 4.11, 7.18], [-0.75, 0.13, 7.17], [-3.59, 2.12, 7.64], [-5.92, 6.36, 7.82], [-2.77, 0.1, 8.03], [-2.77, 4.14, 8.04], [-11.67, 2.12, 8.13], [-2.29, 6.36, 8.25], [-4.6, 4.88, 9.2], [-4.6, 7.86, 9.19], [-1.86, 3.69, 9.91], [-1.86, 0.55, 9.91], [-5.1, 2.12, 10.58], [-3.07, 6.37, 10.67], [-5.84, 0.01, 10.99], [-5.84, 4.23, 10.99], [-2.85, 2.12, 11.35], [-0.72, 6.37, 11.29], [-4.06, 4.83, 12.19], [-4.06, 7.9, 12.19], [-1.13, 3.66, 12.87], [-1.13, 0.59, 12.87], [-3.7, 2.12, 13.69], [-5.77, 6.37, 13.75], [-2.93, 0.0, 14.05], [-2.93, 4.24, 14.05], [-0.09, 2.12, 14.35], [-2.17, 6.37, 14.42], [-4.74, 4.83, 15.23], [-4.74, 7.9, 15.23], [-1.81, 3.66, 15.91], [-1.81, 0.59, 15.91], [-5.1, 2.12, 16.73], [-3.03, 6.37, 16.79], [-5.87, 0.0, 17.09], [-5.87, 4.24, 17.09], [-2.84, 2.12, 17.39], [-0.76, 6.37, 17.45], [-4.06, 4.83, 18.27], [-4.06, 7.9, 18.27], [-1.13, 3.66, 18.95], [-1.13, 0.59, 18.95], [-3.66, 2.12, 19.74], [-5.79, 6.36, 19.87], [-2.95, 0.04, 20.11], [-2.93, 4.22, 20.14], [-0.15, 2.12, 20.43], [-2.22, 6.37, 20.41], [-4.75, 4.8, 21.28], [-4.73, 7.95, 21.35], [-1.7, 3.48, 21.92], [-1.77, 0.46, 22.09], [-5.01, 2.13, 22.69], [-2.98, 6.58, 22.75], [-5.86, 0.03, 23.22], [-5.77, 4.22, 23.15], [-2.88, 2.06, 23.53], [-0.71, 6.36, 23.08], [-3.67, 4.7, 23.99], [-3.84, 8.28, 24.22], [-6.62, 4.11, 7.18], [-6.62, 0.13, 7.17], [-9.45, 2.12, 7.64], [-0.05, 6.36, 7.82], [-8.63, 0.1, 8.03], [-8.63, 4.14, 8.04], [-5.81, 2.12, 8.13], [-8.16, 6.36, 8.25], [-10.47, 4.88, 9.2], [-10.47, 7.86, 9.19], [-7.73, 3.69, 9.91], [-7.73, 0.55, 9.91], [-10.96, 2.12, 10.58], [-8.94, 6.37, 10.67], [-11.71, 0.01, 10.99], [-11.7, 4.23, 10.99], [-8.71, 2.12, 11.35], [-6.59, 6.37, 11.29], [-9.93, 4.83, 12.19], [-9.93, 7.9, 12.19], [-6.99, 3.66, 12.87], [-6.99, 0.59, 12.87], [-9.56, 2.12, 13.69], [-11.64, 6.37, 13.75], [-8.8, 0.0, 14.05], [-8.8, 4.24, 14.05], [-5.96, 2.12, 14.35], [-8.04, 6.37, 14.42], [-10.61, 4.83, 15.23], [-10.61, 7.9, 15.23], [-7.68, 3.66, 15.91], [-7.68, 0.59, 15.91], [-10.97, 2.12, 16.73], [-8.89, 6.37, 16.79], [0.0, 0.0, 17.09], [0.0, 4.24, 17.09], [-8.71, 2.12, 17.39], [-6.63, 6.37, 17.45], [-9.93, 4.83, 18.27], [-9.93, 7.9, 18.27], [-6.99, 3.66, 18.95], [-6.99, 0.59, 18.95], [-9.57, 2.12, 19.85], [-11.67, 6.39, 19.87], [-8.78, 0.01, 20.14], [-8.81, 4.23, 20.09], [-5.96, 2.13, 20.44], [-8.11, 6.36, 20.45], [-10.76, 4.63, 21.14], [-10.66, 8.14, 21.29], [-7.55, 3.68, 21.95], [-7.54, 0.69, 21.91], [-11.53, 2.08, 23.75], [-8.7, 6.15, 22.83], [-11.63, 8.31, 23.25], [-0.02, 4.35, 23.13], [-8.92, 2.17, 23.28], [-6.47, 6.36, 23.24], [-9.65, 4.3, 23.68], [-9.42, 8.15, 24.04], [-0.49, 8.11, 37.67], [-0.26, 4.83, 37.66], [-0.38, 2.22, 37.04], [-2.63, 1.03, 36.27], [-9.87, 3.42, 36.28], [-2.33, 3.64, 35.72], [-0.07, 4.83, 34.89], [-0.68, 8.12, 34.89], [-0.38, 2.23, 34.13], [-2.69, 1.07, 33.47], [-9.8, 3.38, 33.47], [-2.34, 3.64, 32.81], [-0.72, 8.12, 32.02], [-0.04, 4.83, 32.02], [-0.38, 2.23, 31.27], [-9.82, 3.43, 30.55], [-2.68, 1.03, 30.55], [-2.34, 3.64, 29.91], [-0.73, 8.15, 29.14], [-0.05, 4.78, 29.13], [-0.39, 2.22, 28.56], [-2.7, 1.06, 27.75], [-9.84, 3.4, 27.75], [-2.23, 3.58, 26.93], [-11.67, 4.76, 26.21], [-0.9, 8.23, 26.19], [-0.24, 2.22, 25.75], [-4.4, 2.45, 37.67], [-4.17, 7.66, 37.66], [-4.29, 5.05, 37.04], [-6.54, 3.86, 36.27], [-2.04, 6.25, 36.28], [-6.24, 6.47, 35.72], [-3.98, 7.65, 34.89], [-4.59, 2.46, 34.89], [-4.29, 5.06, 34.13], [-6.6, 3.9, 33.47], [-1.98, 6.21, 33.47], [-6.25, 6.47, 32.81], [-4.63, 2.46, 32.02], [-3.95, 7.66, 32.02], [-4.29, 5.06, 31.27], [-2.01, 6.26, 30.55], [-6.58, 3.86, 30.54], [-6.24, 6.48, 29.9], [-4.65, 2.49, 29.12], [-3.95, 7.61, 29.11], [-4.29, 5.05, 28.58], [-6.59, 3.92, 27.67], [-1.97, 6.23, 27.66], [-6.29, 6.5, 26.78], [-3.81, 7.7, 26.09], [-4.84, 2.51, 26.13], [-4.13, 5.02, 25.86], [-8.32, 5.28, 37.67], [-8.08, 2.01, 37.66], [-8.2, 7.88, 37.04], [-10.45, 6.69, 36.27], [-5.95, 0.59, 36.28], [-10.16, 0.81, 35.72], [-7.89, 2.0, 34.89], [-8.51, 5.29, 34.89], [-8.21, 7.89, 34.13], [-10.51, 6.73, 33.47], [-5.89, 0.55, 33.47], [-10.16, 0.81, 32.81], [-8.54, 5.29, 32.02], [-7.87, 2.0, 32.02], [-8.2, 7.89, 31.27], [-5.92, 0.6, 30.54], [-10.49, 6.68, 30.55], [-10.15, 0.81, 29.89], [-8.54, 5.34, 29.11], [-7.85, 1.98, 29.07], [-8.18, 7.9, 28.52], [-10.51, 6.69, 27.75], [-5.88, 0.55, 27.71], [-10.2, 0.8, 27.07], [-7.32, 1.84, 25.84], [-8.66, 5.32, 26.19], [-8.46, 7.89, 25.77]], "largest_force_eV_per_A": 0.021}, "run_times": ["structure search with the learned potential PET-MAD and D3 (201 atoms): 526 s on 16 vCPUs (AMD EPYC).", "r²SCAN+rVV10 potentials and edges of a bulk crystal in our DFT code (20 atoms): 8 s on 16 vCPUs (AMD EPYC).", "HSE06 band edges of a bulk crystal in our DFT code (20 atoms): 29 s on 60 vCPUs (AMD EPYC).", "r²SCAN+rVV10 relaxation of a slab in our DFT code, 5 runs (81 to 201 atoms): 64 to 709 s each on 16 vCPUs (AMD EPYC).", "r²SCAN+rVV10 single point of a slab in our DFT code, 2 runs (201 atoms): 308 to 446 s each on 60 vCPUs (AMD EPYC).", "r²SCAN+rVV10 single point of a slab in our DFT code, 3 runs (81 to 120 atoms): 82 to 114 s each on 16 vCPUs (AMD EPYC)."]}